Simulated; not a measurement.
{"material": "R-3m Ba₃V₂O₈(0001) on P6₃/mmc MoS₂(0001)", "family": "junctions of semiconductors and insulators", "design": {"substrate": "MoS2", "film": "Ba3V2O8", "fit": 1}, "method": "One abrupt interface between two stoichiometric slabs in vacuum, at 0 K, with the film strained to the substrate. Indices are on the axes of each space group's standard setting. Each crystal was relaxed beforehand in r²SCAN+rVV10 in VASP. The learned potential PET-MAD ranked its faces and endings, and with D3 chose the arrangement, and but for magnetic metals and some other magnets set the film's thinning and inner displacements and each slab's far face, which DFT holds as they are. r²SCAN+rVV10 in our DFT code (PAW, 480 eV, dipole correction) relaxed up to 6 Å on each side of the interface, and the same atoms of each slab alone, for up to three pairs of endings. The values are those of the pair with the highest work of separation less the cost of its two cuts, which is the potential's less what the bare slabs gain in DFT. Band edges are those of the unstrained bulk crystals in HSE06, plus any spin–orbit shift from r²SCAN in VASP, lined up by the atoms' potentials in each slab's middle, and followed to the interface along any field there.", "check_against_measurements": {"summary": "The valence offsets were compared with published measurements on 103 pairs, whatever face was measured, and the conduction offsets on 40, many of them derived from measured gaps. They were 0.91 and 0.93 eV off (root mean square). Half of the valence offsets were within 0.38 eV, but 19 missed by over 1 eV, and the worst by 3.9 eV. Sorted afterwards, those with a face that is said to be made neutral by a partly filled plane, or with a warning of a field, did no better than predicting no change, and those with a gap of over 6 eV were about 1.2 eV off. The work and the dipole are unchecked. About a fifth of the library was added after this comparison: most of its magnets, ordered alloys and semimetals, every crystal of over 24 atoms, and those with Pr, Nd or a noble gas.", "properties": {"valence offset": {"bar": "missed, with a mean error in a change of 0.92 eV, against a bar of 0.35 and 1.76 for predicting no change", "least_change_taken_as_resolved": "0.95 eV"}, "conduction offset": {"bar": "missed, with a mean error in a change of 0.70 eV, against a bar of 0.35 and 1.42 for predicting no change", "least_change_taken_as_resolved": "0.95 eV"}}}, "known_limit": "Our DFT code often warns that a k-mesh, which is shifted off Γ, lacks the crystal's symmetry. For 107 bulk crystals with that warning, the HSE06 gaps were within 0.1 eV of VASP's. Its effect on the slabs is untested.", "warnings": ["Nothing tests how far the two crystals would react in time, or whether this interface could be grown. Other faces, endings or oxygen contents can give very different values."], "substrate": {"formula": "MoS2", "space_group": "P6_3/mmc", "lattice_lengths_A": [3.175, 3.175, 12.402], "face": "(0001)", "cells_in_the_ending": 1, "outer_planes_before_relaxing": "S, Mo at 1.6 Å", "on_the_relaxed_bare_face": "each element's outermost atom lies at a depth of 0.0 Å for S and 1.6 Å for Mo", "hse06_gap_eV": 1.45, "r2scan_rvv10_gap_without_spin_orbit_coupling_eV": 1.01, "spin_orbit_coupling_included": true, "bare_ionisation_energy_eV": 5.73, "bare_electron_affinity_eV": 4.29}, "film": {"formula": "Ba3V2O8", "space_group": "R-3m", "lattice_lengths_A": [5.751, 5.751, 21.286], "face": "(0001)", "cells_in_the_ending": 1, "outer_planes_before_relaxing": "Ba, O₃ at 0.6 Å, V at 1.2 Å, BaO₂ at 2.7 Å", "on_the_relaxed_bare_face": "each element's outermost atom lies at a depth of 0.0 Å for Ba, 0.5 Å for O and 1.1 Å for V", "note": "The lattice lengths are the unstrained crystal's, and the bare levels the strained film's.", "hse06_gap_eV": 5.34, "r2scan_rvv10_gap_without_spin_orbit_coupling_eV": 4.16, "spin_orbit_coupling_included": true, "bare_ionisation_energy_eV": 5.13, "bare_electron_affinity_eV": -0.21}, "fit": "1 cell of Ba₃V₂O₈(0001) on 3 of MoS₂(0001), with [11-20] along [1-100], in 26.2 Å² and 75 atoms; the film is strained by −4.4% and −4.4% in the plane and +3.6% along its normal", "values": {"valence_offset_eV": 0.11, "conduction_offset_eV": 4.0, "work_of_separation_J_per_m2": 0.34, "shortest_distance_across_A": 3.47, "interface_dipole_eV": -0.49, "alignment": "between types I and II, as the two valence edges are nearly level"}, "standard_errors": {}, "definitions": {"valence_offset_eV": "The film's valence edge less the substrate's.", "conduction_offset_eV": "The film's conduction edge less the substrate's.", "work_of_separation_J_per_m2": "The energy to part the interface into two relaxed slabs, with the film still strained.", "shortest_distance_across_A": "The shortest distance between an atom of the substrate and one of the film.", "interface_dipole_eV": "How far joining raises the film's levels against the substrate's, from where a common vacuum level puts them."}, "search": ["the learned potential PET-MAD, with D3's dispersion, relaxed 32 placings, and has a work of separation of 0.46 J/m² for this one", "MoS₂ ends, before relaxing and in one cell of its face, in S, Mo at 1.6 Å", "Ba₃V₂O₈ ends, before relaxing and in one cell of its face, in Ba, O₃ at 0.6 Å, V at 1.2 Å, BaO₂ at 2.7 Å"], "other_endings": [], "bonding": "shortest distance across 3.47 Å (Ba–S, the film's atom first); contacts within 1.17 times their covalent radii and 0.7 Å of both atoms' shortest: Ba–S 11.5 per nm² at 3.47–3.55 Å", "structure": {"cell_A": [[0.0, 5.499, 0.0], [-4.762, -2.749, 0.0], [0.0, 0.0, 60.48]], "symbols": "S Mo S S Mo S S Mo S S Mo S S Mo S S Mo S S Mo S S Mo S S Mo S S Mo S S Mo S S Mo S Ba O O O V O Ba O V O O O Ba Ba O O O V O Ba O V O O O Ba Ba O O O V O Ba O V O O O Ba", "substrate_atoms": 36, "positions_from_the_learned_potential_A": [[-1.59, 0.92, 7.88], [-3.18, 1.83, 9.43], [-1.59, 0.92, 10.99], [-3.17, 1.83, 14.04], [-1.59, 0.92, 15.59], [-3.17, 1.83, 17.15], [-1.59, 0.92, 20.24], [-3.17, 1.83, 21.8], [-1.59, 0.92, 23.35], [-3.18, 1.84, 26.36], [-1.59, 0.92, 27.92], [-3.18, 1.84, 29.47], [-3.18, -1.83, 7.88], [-0.0, 1.83, 9.43], [-3.18, -1.83, 10.99], [-0.0, 1.83, 14.04], [-3.17, -1.83, 15.59], [-0.0, 1.83, 17.15], [-3.17, -1.83, 20.24], [-0.0, 1.83, 21.8], [-3.17, -1.83, 23.35], [-4.76, -0.91, 26.36], [-3.17, 3.67, 27.92], [-4.76, -0.91, 29.47], [-0.0, 3.67, 7.88], [-1.59, -0.92, 9.43], [-0.0, 3.67, 10.99], [-1.59, 4.58, 14.04], [-0.0, 3.67, 15.59], [-1.59, 4.58, 17.15], [-0.0, 3.67, 20.24], [-1.59, 4.58, 21.8], [-0.0, 3.67, 23.35], [-1.59, 4.58, 26.36], [-0.0, 3.67, 27.92], [-1.59, 4.58, 29.47], [-3.08, -1.75, 52.6], [-3.09, 1.02, 52.09], [-0.71, -0.41, 52.09], [-0.66, 2.38, 52.1], [-4.67, 1.0, 51.46], [-3.08, -1.76, 50.04], [-1.49, 1.01, 49.93], [-4.68, 0.99, 49.74], [-3.08, -1.75, 48.32], [-4.66, -1.8, 47.7], [-2.24, 2.41, 47.7], [-2.34, -0.35, 47.7], [-4.67, 1.0, 47.1], [-1.49, 1.0, 45.39], [-1.5, 3.8, 44.79], [-3.92, -0.41, 44.79], [-3.82, 2.36, 44.79], [-3.08, -1.75, 44.16], [-1.49, 1.0, 42.69], [-4.67, 1.0, 42.57], [-3.08, -1.75, 42.44], [-1.49, 1.0, 40.98], [-3.07, 0.95, 40.34], [-0.65, -0.34, 40.34], [-0.75, 2.39, 40.34], [-3.08, -1.75, 39.75], [-4.67, 1.0, 38.03], [-4.67, -1.7, 37.44], [-2.33, 2.34, 37.44], [-2.23, -0.39, 37.44], [-1.49, 1.0, 36.81], [-4.67, 0.99, 35.43], [-3.08, -1.75, 35.19], [-1.5, 1.0, 35.1], [-4.66, 1.0, 33.7], [-1.47, 3.67, 33.07], [-3.82, -0.32, 33.06], [-3.95, 2.39, 33.06], [-1.49, 1.0, 32.48]], "relaxed_positions_A": [[-1.59, 0.92, 7.88], [-3.18, 1.83, 9.43], [-1.59, 0.92, 10.99], [-3.17, 1.83, 14.04], [-1.59, 0.92, 15.59], [-3.17, 1.83, 17.15], [-1.59, 0.92, 20.24], [-3.17, 1.83, 21.8], [-1.59, 0.92, 23.35], [-3.17, 1.84, 26.43], [-1.58, 0.93, 27.98], [-3.17, 1.85, 29.54], [-3.18, -1.83, 7.88], [-0.0, 1.83, 9.43], [-3.18, -1.83, 10.99], [0.0, 1.83, 14.04], [-3.17, -1.83, 15.59], [0.0, 1.83, 17.15], [-3.17, -1.83, 20.24], [0.0, 1.83, 21.8], [-3.17, -1.83, 23.35], [-4.76, -0.91, 26.43], [-3.17, 3.68, 27.99], [-4.75, -0.9, 29.54], [-0.0, 3.67, 7.88], [-1.59, -0.92, 9.43], [-0.0, 3.67, 10.99], [-1.59, 4.58, 14.04], [0.0, 3.67, 15.59], [-1.59, 4.58, 17.15], [0.0, 3.67, 20.24], [-1.59, 4.58, 21.8], [0.0, 3.67, 23.35], [-1.58, 4.59, 26.43], [0.01, 3.68, 27.99], [-1.58, 4.59, 29.54], [-3.09, -1.76, 52.59], [-3.1, 1.02, 52.08], [-0.72, -0.41, 52.08], [-0.67, 2.37, 52.09], [-4.68, 0.99, 51.45], [-3.09, -1.77, 50.03], [-1.5, 1.0, 49.92], [-4.69, 0.98, 49.73], [-3.09, -1.76, 48.31], [-4.67, -1.81, 47.69], [-2.25, 2.4, 47.69], [-2.35, -0.36, 47.69], [-4.68, 0.99, 47.1], [-1.5, 0.99, 45.38], [-1.51, 3.79, 44.78], [-3.93, -0.42, 44.78], [-3.83, 2.35, 44.78], [-3.09, -1.76, 44.15], [-1.5, 0.99, 42.68], [-4.68, 1.0, 42.56], [-3.09, -1.76, 42.43], [-1.5, 0.99, 40.97], [-3.08, 0.94, 40.33], [-0.66, -0.35, 40.33], [-0.76, 2.39, 40.34], [-3.09, -1.76, 39.74], [-4.68, 0.99, 38.02], [-4.68, -1.7, 37.43], [-2.34, 2.33, 37.43], [-2.24, -0.4, 37.43], [-1.5, 0.99, 36.81], [-4.68, 0.99, 35.36], [-3.09, -1.76, 35.2], [-1.5, 0.99, 35.09], [-4.68, 0.99, 33.64], [-1.49, 3.72, 33.01], [-3.87, -0.36, 33.0], [-3.91, 2.36, 33.01], [-1.51, 0.99, 32.54]], "largest_force_eV_per_A": 0.035}, "notes_on_the_results": {"warnings": ["In the slab of Ba₃V₂O₈, the elements' potentials have shifted from the bulk's by amounts that differ by 0.33 eV, and their mean places its edges."]}, "run_times": ["structure search with the learned potential PET-MAD and D3 (75 atoms): 132 s on 16 vCPUs (AMD EPYC).", "r²SCAN+rVV10 potentials and edges of a bulk crystal in our DFT code, 2 runs (6 to 13 atoms): 5 to 6 s each on 16 vCPUs (AMD EPYC, Intel Xeon).", "HSE06 band edges of a bulk crystal in our DFT code, 2 runs (6 to 13 atoms): 6 to 21 s each on 16 vCPUs (AMD EPYC).", "r²SCAN+rVV10 relaxation of a slab in our DFT code, 3 runs (36 to 75 atoms): 21 to 465 s each on 16 vCPUs (AMD EPYC, Intel Xeon).", "r²SCAN+rVV10 single point of a slab in our DFT code, 3 runs (36 to 75 atoms): 48 to 310 s each on 16 vCPUs (AMD EPYC, Intel Xeon)."]}